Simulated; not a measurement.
{"material": "amorphous Ge₃₇Ga₁₅Sb₆S₄₂", "family": "chalcogenide glasses", "design": {"Ge": 37, "As": 0, "Sb": 6, "Si": 0, "Ga": 15, "chalcogens": {"S": 100}}, "nominal_atomic_percent": {"Ge": 37, "Ga": 15, "Sb": 6, "S": 42.0}, "method": "One small cell of this glass, which a learned potential quenched from the melt. r²SCAN-D3 in the DFT code relaxed the atoms without spin, in a cell whose volume the potential had set, and HSE06 was run on the result. A gap lies between a cell's highest filled and lowest empty levels at Γ. The gap without tail states leaves about four orbitals per hundred atoms out of each band. The formation energy is from the elements' crystals, with no correction. The quench is many orders of magnitude faster than any real melt's, and the glass has no hydrogen or pores, so a deposited film may be denser or lighter. This composition may crystallise or unmix when it is really melted. In tests r²SCAN-D3 lowered the potential's resting cells by 20 to 75 meV/atom, so the potential's structures are approximate.", "check_against_measurements": "None of these values has been checked against measurements.", "atoms_in_the_cell": {"Ga": 13, "Ge": 30, "S": 34, "Sb": 5}, "shows_crystalline_order": false, "formation_energy_ev_per_atom": -0.237, "r2scan_gap_ev": 0.617, "r2scan_gap_without_tail_states_ev": 1.393, "hse06_gap_ev": 0.85, "hse06_gap_without_tail_states_ev": 1.754, "relaxation": {"converged": true, "steps": 14, "energy_change_ev": -2.027, "largest_force_left_ev_per_angstrom": 0.046}, "structure_from_the_learned_potential": {"cubic_cell_side_angstrom": 12.58, "positions_angstrom": {"Ga": [[7.549, 0.494, 5.016], [10.662, 10.244, 1.564], [11.047, 7.074, 7.531], [10.937, 10.253, 5.428], [10.654, 5.061, 10.488], [3.592, 2.661, 9.49], [7.489, 10.394, 11.758], [9.286, 0.812, 10.621], [7.479, 7.631, 9.187], [7.854, 11.451, 8.234], [6.904, 2.701, 8.989], [7.195, 7.116, 2.039], [1.305, 6.655, 10.075]], "Ge": [[12.268, 3.453, 9.515], [12.403, 0.915, 3.205], [7.156, 7.831, 5.789], [1.465, 0.15, 6.91], [12.072, 12.444, 5.383], [4.891, 11.049, 1.82], [0.244, 1.331, 10.728], [8.195, 0.941, 1.377], [8.886, 7.349, 0.17], [4.061, 7.625, 7.359], [5.514, 2.641, 0.198], [12.057, 3.382, 7.069], [3.151, 2.028, 7.164], [5.26, 9.563, 6.116], [2.714, 6.09, 5.816], [10.514, 0.124, 1.73], [1.862, 1.573, 0.03], [11.051, 6.526, 1.033], [1.438, 2.812, 3.79], [2.334, 10.364, 4.04], [10.528, 1.411, 6.581], [4.667, 6.686, 2.292], [2.246, 4.208, 0.458], [1.744, 3.74, 6.075], [4.004, 8.151, 11.361], [0.604, 7.778, 1.413], [1.957, 12.567, 2.182], [10.186, 8.835, 3.562], [6.647, 5.391, 5.332], [5.551, 1.49, 6.274]], "S": [[2.646, 8.251, 9.088], [1.803, 4.427, 9.695], [9.581, 9.486, 12.107], [4.493, 5.465, 4.402], [7.424, 0.116, 11.885], [8.47, 6.192, 10.809], [6.219, 0.561, 8.385], [6.193, 9.444, 0.767], [2.003, 6.881, 12.314], [12.351, 8.688, 6.555], [6.758, 9.827, 9.621], [11.029, 0.906, 12.151], [7.89, 8.675, 3.733], [2.879, 11.111, 6.154], [7.791, 3.095, 0.733], [5.649, 6.479, 8.501], [1.279, 4.646, 2.501], [4.486, 4.673, 1.004], [3.269, 1.565, 3.299], [5.481, 3.671, 10.469], [8.861, 8.047, 7.376], [0.242, 9.93, 0.885], [11.663, 7.137, 9.802], [9.283, 1.964, 4.743], [9.836, 11.794, 9.174], [6.51, 3.55, 6.833], [4.53, 9.551, 3.824], [6.809, 12.495, 2.869], [3.571, 0.921, 11.105], [9.048, 2.816, 9.604], [10.627, 5.076, 6.573], [3.035, 10.191, 11.907], [8.307, 11.134, 6.026], [11.247, 4.547, 0.087]], "Sb": [[1.132, 7.821, 4.3], [10.717, 6.168, 3.682], [3.423, 11.273, 9.776], [0.628, 11.712, 9.245], [8.21, 4.858, 3.184]]}}, "structure_relaxed_by_dft": {"cubic_cell_side_angstrom": 12.58, "positions_angstrom": {"Ga": [[7.381, 0.391, 4.989], [10.63, 10.226, 1.585], [11.024, 7.175, 7.693], [11.281, 10.122, 5.454], [10.781, 5.052, 10.568], [3.533, 2.773, 9.314], [7.424, 10.378, 11.869], [9.183, 0.817, 10.692], [7.44, 7.696, 9.251], [7.76, 11.562, 8.281], [6.889, 2.776, 8.956], [7.246, 6.911, 2.19], [1.352, 6.651, 10.085]], "Ge": [[12.22, 3.37, 9.383], [12.564, 0.762, 3.15], [7.145, 7.778, 5.883], [1.372, 0.106, 6.843], [11.934, 12.544, 5.401], [5.074, 11.102, 1.979], [0.245, 1.291, 10.757], [8.219, 0.896, 1.504], [8.939, 7.386, 0.306], [4.127, 7.628, 7.278], [5.281, 2.615, 0.243], [11.851, 3.366, 6.9], [3.008, 2.065, 6.972], [5.37, 9.723, 6.323], [2.907, 6.1, 5.546], [10.626, 0.179, 1.667], [2.016, 1.471, 12.57], [11.136, 6.51, 1.139], [1.453, 2.748, 3.655], [2.458, 10.388, 3.992], [10.19, 1.387, 6.556], [4.707, 6.646, 2.308], [2.362, 4.223, 0.303], [1.604, 3.834, 5.897], [4.115, 8.314, 11.178], [0.648, 7.882, 1.233], [2.101, 12.358, 2.159], [10.197, 8.829, 3.634], [6.968, 5.312, 5.245], [5.414, 1.476, 6.209]], "S": [[2.644, 8.218, 9.007], [1.729, 4.449, 9.487], [9.521, 9.503, 12.153], [4.787, 5.293, 4.315], [7.374, 0.104, 12.008], [8.475, 6.312, 10.856], [6.091, 0.638, 8.376], [6.085, 9.379, 0.78], [2.143, 6.946, 12.247], [12.35, 8.813, 6.955], [6.635, 9.872, 9.723], [10.936, 1.179, 12.124], [7.916, 8.618, 3.792], [2.762, 11.002, 6.179], [7.375, 2.945, 1.259], [5.698, 6.462, 8.46], [1.483, 4.594, 2.385], [4.635, 4.824, 0.722], [3.282, 1.446, 3.345], [5.362, 3.7, 10.333], [8.852, 8.182, 7.484], [0.226, 10.047, 0.849], [11.713, 7.15, 9.977], [9.021, 1.85, 4.588], [9.699, 11.733, 9.335], [6.339, 3.589, 6.816], [4.675, 9.596, 3.903], [7.162, 12.017, 2.869], [3.535, 0.949, 10.861], [8.909, 2.884, 9.839], [10.4, 5.134, 7.005], [3.091, 10.278, 11.803], [8.133, 11.143, 6.125], [11.267, 4.545, 0.131]], "Sb": [[1.315, 7.843, 3.892], [11.037, 6.255, 3.803], [3.155, 11.349, 9.633], [0.382, 11.678, 9.187], [8.62, 4.798, 3.202]]}}, "run_times": ["a learned potential's quench at 0.5 K/ps in LAMMPS, 4 melts to a run, 4 runs (400 atoms): 7,050 to 7,410 s each on 4 vCPUs (AMD EPYC).", "a learned potential's quench of 6 small cells in LAMMPS (78 atoms): 271 s on 4 vCPUs (AMD EPYC).", "r²SCAN-D3 relaxation, 6 runs (78 to 82 atoms): 110 to 239 s each on 16 vCPUs (AMD EPYC, Intel Xeon).", "r²SCAN-D3 single point, 6 runs (78 to 82 atoms): 8 to 22 s each on 16 vCPUs (AMD EPYC, Intel Xeon).", "HSE06 single point, 6 runs (78 to 82 atoms): 20 to 51 s each on 16 vCPUs (AMD EPYC, Intel Xeon)."]}